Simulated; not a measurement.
{"property": "nucleation of a metal on a surface: a small cluster, flat against heaped", "metal": "Fe", "atoms": 6, "substrate": "a free monolayer of MoS₂, with one top S in 16 missing", "series": ["Fe clusters on a free monolayer of MoS₂, with one top S in 16 missing, by the number of atoms", "Clusters of 6 atoms on a free monolayer of MoS₂, with one top S in 16 missing, by the metal", "Clusters of 6 Fe atoms, by the substrate"], "slab": "The sheet has the bulk crystal's lattice, and one atom is held so that it can't drift. Its cell has 47 atoms.", "method": "Plane-wave PAW DFT in our DFT code, with a dipole correction, a 2×2 k-mesh and 0.03 eV of Gaussian smearing, from which the energies are extrapolated to none. r²SCAN+rVV10 (cutoff 510 eV) chose the structures. PBEsol (420 eV) and rev-vdW-DF2 (420 eV) relaxed those again wherever they give a value, with no wider search. All are on r²SCAN+rVV10's lattice. HSE06+D3(BJ) (420 eV) gives single points on r²SCAN+rVV10's structures. In our DFT code each final energy had a search for lower electronic states with collinear spins, which doesn't try every magnetic order. There is no spin–orbit, zero-point or thermal term, and no vibrations were calculated. The free atom is in each method's lowest state, which needn't be the real atom's.", "search": "The learned potentials PET-MAD-S v1.6.0 and PET-OMat-S v1.0.0 (with D3) and a third one relaxed 490 random, grown and altered starts, and any that split or came within 4.3 Å of its periodic image was dropped. r²SCAN+rVV10 at 450 eV on a 1×1 k-mesh shifted off Γ began to relax 23 of their low structures, and went on with 8, of which 4 had the full settings. A potential also chose some of the relaxations' steps, but every structure here ends on DFT's own forces (at most 0.06 eV/Å, or 0.08 in the other relaxed methods).", "definitions": "A cluster is heaped if an atom sits on top of others, or stands over 1.2 Å above one and clearly further from the slab, so an upright one counts. Any other is called flat, and can be tilted, puckered or even three-dimensional. Either may be a saddle. One under which a bond of the slab has parted counts apart, as reacted. Reactions, alloying and defects weren't searched for. But for their difference, the energies are of the lower of flat and heaped, and a positive binding is a gain.", "known_errors": "This method missed our own marks against measurements. In r²SCAN+rVV10, dimers' binding on metals had a median error of 47% (0.09 eV; always guessing the measured median gives 34%), too strong in 6 of 14, with the right sign in 10 of 11 changes over 0.1 eV. Lone atoms' binding, nearly all on metals, had a median error of 26% (0.53 eV; always guessing the measured median gives 15%), too strong in 21 of 26, with the right sign in 48 of 62 changes over 0.1 eV. Whether the flat cluster of six is the lower gave the observed wetting in 50 of 59 pairs, and wrongly said 'wets' in 9 and 'does not wet' in 0, while guessing that metals alone are wetted gets 50. No nitride, silica or passivated face was among these. A search of twice the effort from another seed, on 25 random pairs of this sort, ended over 0.1 eV lower for 8 of 129 structures and as much higher for 1 (by at most 1.2 eV, or 11% of that one's binding against free atoms). It found 6 forms that the first hadn't, and missed 3. With a denser mesh (and a metal one layer thicker) or a wider sheet, the binding per atom of 12 clusters of four against free atoms moved by at most 0.09 eV (2%). Heaped less flat moved by at most 0.11 eV (10% of its mean size), but for one case whose new search missed the lowest heap, by 2.0 eV.", "doubts": ["The lone adatom sits in the cell's one vacancy, so a binding against lone adatoms or smaller clusters sets one cluster on one vacancy against parts that each have their own. It's far weaker than the binding of an atom that arrives over the perfect sheet, and a negative value doesn't mean that the atoms repel.", "Some of these results are doubtful; see the notes after them."], "note": "Its flat form's atoms differ in height by 1.8 Å, so that form isn't a level layer.", "energies_eV": {"heaped less flat, for the whole cluster (positive if flat is lower)": {"r²SCAN+rVV10": -1.54, "PBEsol": -1.7, "rev-vdW-DF2": -1.5, "HSE06+D3(BJ)": -0.9}, "binding per atom, against lone adatoms": {"r²SCAN+rVV10": -0.37, "PBEsol": -0.03, "rev-vdW-DF2": -0.17, "HSE06+D3(BJ)": -1.03}, "binding of the last atom, against a lone adatom": {"r²SCAN+rVV10": -0.62, "PBEsol": -0.05, "rev-vdW-DF2": -0.25}, "energy per atom over the bulk metal": {"r²SCAN+rVV10": 1.49, "PBEsol": 1.46, "rev-vdW-DF2": 1.45}, "binding per atom, against free atoms": {"r²SCAN+rVV10": 3.39, "PBEsol": 4.19, "rev-vdW-DF2": 3.58, "HSE06+D3(BJ)": 2.58}, "binding against two clusters, of 4 and 2 atoms": {"r²SCAN+rVV10": 0.32, "PBEsol": 0.43, "rev-vdW-DF2": 0.22, "HSE06+D3(BJ)": -0.46}, "binding against two clusters, of 3 and 3 atoms": {"r²SCAN+rVV10": 0.28, "PBEsol": -0.24, "rev-vdW-DF2": 0.26}}, "agreement_on_the_sign": {"heaped less flat, for the whole cluster (positive if flat is lower)": "all 4 methods agree", "binding per atom, against lone adatoms": "too close to tell, as a value is within 0.04 eV of zero"}, "structures_in_r²SCAN+rVV10": {"surface_cell_ang": [[12.69, 0.0], [-6.35, 10.99]], "flat": {"shape": "three-dimensional", "raised_atoms": 0, "distances_between_neighbours_ang": [2.25, 2.25, 2.3, 2.38, 2.4, 2.5, 2.51, 2.57, 2.65], "each_atom's_nearest_in_the_slab_ang": ["S 2.33", "S 2.33", "S 2.59, Mo 2.61, Mo 2.66, S 2.69", "S 2.30, S 2.34", "S 2.23, S 2.26, S 2.38", "S 2.33, S 2.36"], "heights_over_the_clean_slab's_highest_atom_but_H_ang": [2.15, 1.93, 0.38, 1.21, 1.26, 1.65], "largest_move_of_a_slab_atom_but_H_ang": 0.14, "bader_charge_e": 2.0, "atoms'_Hirshfeld_moments_muB": [3.2, 3.1, 2.9, 3.1, 2.7, 3.0], "moment_of_the_cell_muB": 18.0, "highest_filled_and_lowest_empty_level_on_the_mesh_from_the_vacuum_eV": [-4.25, -3.88], "binding_within_the_cluster_lifted_off_and_frozen_eV": 11.5, "binding_of_that_frozen_cluster_to_the_slab_eV": 7.31, "distance_to_its_periodic_image_ang": 6.8, "atoms_from_its_middle_ang": ["Fe -0.74 -0.74 0.72", "Fe 0.93 0.76 0.50", "Fe 1.15 -1.28 -1.05", "Fe 2.97 -0.23 -0.22", "Fe -2.89 -0.12 -0.17", "Fe -1.42 1.61 0.22"], "nearest_slab_atoms_ang": ["S -1.39 -1.12 -1.49", "S -3.13 1.75 -1.40", "S 4.76 -1.01 -1.44", "S 0.14 1.65 -1.51", "S 3.20 1.74 -1.45", "S -4.70 -1.03 -1.42", "Mo 0.05 -0.15 -3.13", "Mo 1.59 -2.86 -3.14", "S 0.07 -3.70 -1.49", "Mo 3.19 -0.08 -3.04", "Mo -3.10 -0.11 -3.03", "S 3.15 -3.68 -1.50", "S -1.53 4.50 -1.45", "Mo -1.53 2.66 -3.01"]}, "heaped": {"shape": "three-dimensional", "raised_atoms": 1, "distances_between_neighbours_ang": [2.29, 2.32, 2.33, 2.33, 2.35, 2.35, 2.4, 2.4, 2.5, 2.51, 2.54, 2.54], "each_atom's_nearest_in_the_slab_ang": ["S 4.00", "S 2.26, S 2.34", "S 2.28, S 2.28", "S 2.26, S 2.34", "S 2.25, S 2.27", "S 2.25, S 2.27"], "heights_over_the_clean_slab's_highest_atom_but_H_ang": [2.59, 0.57, 0.58, 0.57, 1.55, 1.55], "largest_move_of_a_slab_atom_but_H_ang": 0.29, "bader_charge_e": 1.87, "atoms'_Hirshfeld_moments_muB": [3.3, 2.7, 2.5, 2.7, 2.8, 2.8], "moment_of_the_cell_muB": 18.0, "highest_filled_and_lowest_empty_level_on_the_mesh_from_the_vacuum_eV": [-4.01, -3.77], "binding_within_the_cluster_lifted_off_and_frozen_eV": 13.69, "binding_of_that_frozen_cluster_to_the_slab_eV": 6.66, "distance_to_its_periodic_image_ang": 8.5, "atoms_from_its_middle_ang": ["Fe -0.17 0.10 1.35", "Fe -0.42 1.56 -0.66", "Fe 0.84 -0.48 -0.65", "Fe -1.57 -0.42 -0.67", "Fe -0.39 -2.21 0.32", "Fe 1.72 1.44 0.31"], "nearest_slab_atoms_ang": ["S 2.92 0.27 -1.18", "S 1.22 -2.67 -1.18", "S -2.04 3.03 -1.25", "S -3.64 0.25 -1.25", "S 1.28 3.07 -1.20", "S -2.02 -2.65 -1.20", "Mo -2.04 1.18 -2.86", "Mo -0.39 -1.69 -2.81", "Mo 1.26 1.18 -2.81", "Mo 2.78 -1.61 -2.81", "Mo -3.58 -1.60 -2.83", "Mo -0.40 3.89 -2.83"]}}, "states_in_HSE06+D3(BJ)": {"flat": {"moment_of_the_cell_muB": 18.0, "highest_filled_and_lowest_empty_level_on_the_mesh_from_the_vacuum_eV": [-4.36, -3.55]}, "heaped": {"moment_of_the_cell_muB": 20.0, "highest_filled_and_lowest_empty_level_on_the_mesh_from_the_vacuum_eV": [-4.01, -3.52]}, "clean slab": {"band_edges_from_the_vacuum_on_a_3x3_mesh_through_Gamma_eV": [-6.25, -4.62]}, "D3's_part_of_heaped_less_flat_which_can_jump_with_coordination_eV": 0.08}, "lone_adatom": {"binding_against_the_free_atom_eV": {"r²SCAN+rVV10": 3.76, "PBEsol": 4.22, "rev-vdW-DF2": 3.75, "HSE06+D3(BJ)": 3.6}, "in_r²SCAN+rVV10": {"each_atom's_nearest_in_the_slab_ang": ["Mo 2.56, Mo 2.56, Mo 2.67, S 2.88, S 2.89"], "heights_over_the_clean_slab's_highest_atom_but_H_ang": [0.2], "largest_move_of_a_slab_atom_but_H_ang": 0.17, "bader_charge_e": 0.49, "atoms'_Hirshfeld_moments_muB": [3.3], "moment_of_the_cell_muB": 4.0, "highest_filled_and_lowest_empty_level_on_the_mesh_from_the_vacuum_eV": [-4.87, -4.51]}}, "free_atom's_unpaired_electrons": {"r²SCAN+rVV10": 4.0, "PBEsol": 4.0, "rev-vdW-DF2": 4.0, "HSE06+D3(BJ)": 4.0, "r²SCAN+rVV10 in VASP": 4.0}, "bulk_metal_cohesive_energy_eV": {"r²SCAN+rVV10": 4.88, "PBEsol": 5.66, "rev-vdW-DF2": 5.03}, "clean_slab_in_r²SCAN+rVV10": {"band_edges_from_the_vacuum_on_a_3x3_mesh_through_Gamma_eV": [-6.02, -4.85]}, "other_runs": "Those of the lone adatom, the clean slab and the other references are in this pair's record of two atoms, and each smaller cluster's in its own.", "notes_on_the_results": {"doubts": ["With 3 and 4 Fe a reacted structure lies lower in r²SCAN+rVV10, so the intact ones that the energies use are only metastable.", "The program questioned the state or energy of the flat cluster in HSE06+D3(BJ) (dispersion_reference_change) and the heaped cluster in HSE06+D3(BJ) (changed_filling)."]}, "run_times": ["relaxations with a learned potential, and not DFT, 5 runs (53 atoms): 1 to 24 s each on one shared H100.", "search for a cluster's structures on the learned potential PET-MAD-S v1.6.0 (53 atoms): 213 s on 8 vCPUs (Intel Xeon).", "search for a cluster's structures on the learned potential PET-OMat-S v1.0.0 (53 atoms): 293 s on 8 vCPUs (AMD EPYC).", "r²SCAN+rVV10 points of a first look at a cluster, in our DFT code, 7 runs (53 atoms): 11 to 28 s each on one H100.", "r²SCAN+rVV10 points of a first look at a cluster (first steps chosen on PET-MAD-S v1.6.0, corrected to them), in our DFT code, 10 runs (53 atoms): 18 to 32 s each on one H100.", "r²SCAN+rVV10 points of a first look at a cluster (first steps chosen on PET-OMat-S v1.0.0, corrected to them), in our DFT code, 6 runs (53 atoms): 17 to 20 s each on one H100.", "r²SCAN+rVV10 points that relax a cluster, in our DFT code, 3 runs (53 atoms): 13 to 26 s each on one H100.", "r²SCAN+rVV10 points that relax a cluster (first steps chosen on PET-OMat-S v1.0.0, corrected to them), in our DFT code, 2 runs (53 atoms): 23 to 25 s each on one H100.", "r²SCAN+rVV10 points that relax a cluster (first steps chosen on PET-MAD-S v1.6.0, corrected to them), in our DFT code, 3 runs (53 atoms): 25 to 43 s each on one H100.", "r²SCAN+rVV10 points that relax a cluster, with the search for lower states, in our DFT code, 2 runs (53 atoms): 43 to 47 s each on one H100.", "r²SCAN+rVV10 points that relax a cluster, with the search for lower states (first steps chosen on PET-OMat-S v1.0.0, corrected to them), in our DFT code (53 atoms): 50 s on one H100.", "r²SCAN+rVV10 points that relax a cluster, with the search for lower states (first steps chosen on PET-MAD-S v1.6.0, corrected to them), in our DFT code (53 atoms): 55 s on one H100.", "PBEsol points that relax a cluster, with the search for lower states, in our DFT code (53 atoms): 60 s on one H100.", "rev-vdW-DF2 points that relax a cluster, with the search for lower states, in our DFT code (53 atoms): 42 s on one H100.", "HSE06+D3(BJ) single point of a cluster on its slab, with the search for lower states, in our DFT code, 2 runs (53 atoms): 129 to 133 s each on one H100.", "r²SCAN+rVV10 single points of a cluster lifted off its slab, with the search for lower states, in our DFT code, 2 runs (6 atoms): 22 to 26 s each on one H100.", "PBEsol points that relax a cluster, with the search for lower states (first steps chosen on PET-MAD-S v1.6.0, corrected to them), in our DFT code (53 atoms): 33 s on one H100.", "rev-vdW-DF2 points that relax a cluster, with the search for lower states (first steps chosen on PET-MAD-S v1.6.0, corrected to them), in our DFT code (53 atoms): 37 s on one H100."]}